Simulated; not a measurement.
{"reaction": "WH2(O)Cl2 + SiH4 → WH3(O)Cl + SiH3Cl", "what": "Exchange of ligands in the gas: Cl on W changes places with H on the Si of SiH4.", "about": "One reaction of two uncharged molecules in the gas. The first is a precursor for atomic layer or chemical vapour deposition, a fragment of one or the product of its earlier exchanges, and the other a co-reactant, etchant, by-product or radical that it may meet. Such reactions run where doses overlap, and are only analogues of those on a surface. The reaction was listed by rule, so the same pair may react faster in another way, and its molecules may never have been made. Each is taken as a monomer, though some, such as BH3 and many of Al's, dimerise. Formulas show which atoms are joined, and no multiple bonds.", "method": {"program": "PySCF 2.15.1, in Gaussian basis sets with density fitting. Elements beyond Kr have scalar-relativistic core potentials, and lighter ones no relativity.", "search": "The learned potential OrbMol-v2 searched each molecule's shapes, conformers and spins. It sought the path from random guesses with the bonds half made, and by drawing the free molecules together, and followed each saddle down on both sides. Isomers of one complex are taken to interconvert freely.", "structures": "The lowest few forms of each molecule and the lowest path's saddles were relaxed in ωB97X-D3(BJ), in def2-TZVP with def2-SVP on C and H. So were that path's intermediates, and the reactants' complex and the deepest one where the potential binds them by over 34 kJ/mol, in one whole spin. That functional also gave the harmonic vibrations (by finite differences), the dipoles, the Mayer bond orders and the Hirshfeld charges, whose free atoms are spherical, spin-restricted Hartree–Fock ones. A structure that is marked as repeated is ωB97X-V's instead, as are its vibrations.", "energies": "Single points on those structures in def2-TZVPD, with no counterpoise correction. ωB97M-V is the main method, and each molecule has the spin that is lowest in it. Open shells are unrestricted, and so is a singlet saddle, pair's complex or molecule with a partly filled d shell, where ωB97X-D3(BJ) finds that lower. Those states were tested for stability only in that functional, from which the others start. The d⁰ molecules of Cr, Ru and Os were tested too, unless a doubt says otherwise, but are taken as open shells only where all four functionals prefer that by 8 kJ/mol or more, since exact exchange favours it. Other singlet molecules are restricted and untested. r²SCAN has no exact exchange, and usually puts barriers too low. Spin–orbit coupling is left out, but for the levels of free O, OH and halogen atoms, which are from separate first-order PBE0 runs in our DFT code.", "CCSD(T)": "On restricted Hartree–Fock orbitals with a frozen core, in def2-TZVPP, plus MP2's change on going to def2-QZVPP. It isn't extrapolated to a complete basis. Transition metals' outer s and p shells, and the d shells of Ga to Br and In to I, are correlated in these valence bases with no counterpoise correction, which overbinds their saddles and complexes (by up to 26 kJ/mol, or 39%, in a few tests in MP2).", "thermal_terms": "Ideal gases at 1 bar, of rigid rotors with unscaled harmonic vibrations, each in one conformer. The entropy of modes under about 100 cm⁻¹ is damped by Grimme's formula. All the methods share these terms.", "rates": "Transition-state theory from the free reactants over each saddle, with Eckart's tunnelling. That is in series with their meeting, as hard spheres 5 Å across, and with the products' parting, by detailed balance with such a meeting (or for a single product, with its falling apart at kT/h). They're forward rates, in the limit of high pressure, with any complex in a steady state. An error of 10 kJ/mol changes one eightfold at 300 °C. The shared entropies' error can be tenfold too, and isn't in the spread."}, "known_errors": ["Against measurements on small molecules, ωB97M-V missed three of our five marks. Its reaction enthalpies are off by 7 kJ/mol on average (8%) in 27 cases with no transition metal, which passed, and by 20 (24%) in 14 with one, which missed. Its 16 rates of abstraction are off threefold on average, which passed. Its 12 other rates are off twentyfold, and their changes between like cases by 106%, which missed. The worst are its only two of transition metals: Ti(NMe2)4 with NH3 is ten million times too slow, for no known reason, and Fe(CO)4 with H2, which changes spin, 20,000 times too fast. Its 20 activation energies are off by 7 kJ/mol (42%), which missed. In that order CCSD(T), which lacks that Ti case, is off by 6%, 16%, elevenfold, eightfold and 21%. Four more cases have no calculated rate. Nearly all the rates are of silanes and germanes, and none is of Mo, W, Ru, Rh or Ir, nor of an exchange between centres, a silylation, an addition to an oxo or a transfer of O.", "In 47 random cases with a rate, most of them small, a separate search from other random starts gave one over ten times higher in 1 (2%), by 300,000 times, and over ten times lower in 2.", "DFT refines only the potential's lowest saddle for a stage, unless that fails. "], "molecules": {"WH2(O)Cl2": {"spin": "singlet", "reacting_bonds": ["W–Cl 2.27 Å, order 1.09"], "charges_e": ["W +0.60"], "dipole_D": 0.75, "symmetry_number": 1}, "SiH4": {"spin": "singlet", "reacting_bonds": ["Si–H 1.48 Å, order 0.96"], "charges_e": ["Si +0.29"], "dipole_D": 0.0, "symmetry_number": 12}, "WH3(O)Cl": {"spin": "singlet", "reacting_bonds": ["W–H 1.69 Å, order 0.95"], "charges_e": ["W +0.56"], "dipole_D": 1.35, "symmetry_number": 1}, "SiH3Cl": {"spin": "singlet", "reacting_bonds": ["Si–Cl 2.05 Å, order 1.13"], "charges_e": ["Si +0.34"], "dipole_D": 1.34, "symmetry_number": 3}}, "reaction_enthalpy_at_298_K_kJ_mol": {"ωB97M-V": 10.7, "PW6B95-D3(BJ)": 19.3, "PBE0-D3(BJ)": 17.4, "r²SCAN-D4": 24.4, "CCSD(T)": 14.5, "range": "13.7 kJ/mol, 79% of their mean size", "signs": "agree"}, "of_which_zero_point_kJ_mol": 2.4, "reaction_entropy_at_298_K_J_mol_K": 16.0, "ωB97M-V_reaction_free_energy_at_1_bar_kJ_mol": {"100 °C": 4.6, "200 °C": 2.9, "300 °C": 1.2, "400 °C": -0.5}, "paths": [{"whole_spin": "singlet", "tries": 192, "path": "The lowest found. A lower one may exist.", "stages": [{"repeated": "So it was repeated in ωB97X-V, which gave any structure and vibrations here. ", "saddle_between": "the reactants' complex and the products' complex, by descents in DFT", "imaginary_mode_cm-1": "293i", "enthalpy_over_the_free_reactants_at_298_K_kJ_mol": {"ωB97M-V": 72.7, "PW6B95-D3(BJ)": 69.1, "PBE0-D3(BJ)": 63.1, "r²SCAN-D4": 71.8, "CCSD(T)": 72.9, "range": "9.8 kJ/mol, 14% of their mean size", "signs": "agree"}, "of_which_zero_point_kJ_mol": 7.2, "entropy_at_298_K_J_mol_K": -147.6, "parting": ["W–Cl 2.50 Å, order 0.55", "Si–H 1.75 Å, order 0.38"], "forming": ["W–H 1.78 Å, order 0.53", "Si–Cl 2.39 Å, order 0.61"], "other_bonds_between_the_two": ["W–Si 3.07 Å, order 0.22"], "charge_on_the_first_reactants_atoms_e": -0.08, "structure_Å": "W 0.00 0.00 0.00; Cl 0.34 2.17 0.82; Cl -0.99 1.30 -1.89; H 1.26 -0.16 1.11; H 1.18 -1.20 -0.13; O -1.18 -0.80 0.85; Si -1.20 -0.95 -2.66; H -0.25 -0.80 -3.78; H -1.30 -2.39 -2.27; H -2.60 -0.58 -2.98; H 0.08 -1.00 -1.47"}]}], "rates": {"°C": [100, 200, 300, 400], "log10_rate_constant_cm3_per_molecule_and_s": {"ωB97M-V": [-24.3, -22.0, -20.5, -19.4], "PW6B95-D3(BJ)": [-23.8, -21.6, -20.2, -19.2], "PBE0-D3(BJ)": [-23.0, -21.0, -19.6, -18.7], "r²SCAN-D4": [-24.2, -21.9, -20.4, -19.4], "CCSD(T)": [-24.4, -22.1, -20.5, -19.5], "range": [1.4, 1.1, 0.9, 0.8]}, "ωB97M-V_log10_chance_per_collision": [-14.9, -12.7, -11.2, -10.2], "ωB97M-V_limited_at_300_°C_by": "a saddle", "ωB97M-V_tunnelling_factor_at_the_highest_saddle": [1.1, 1.0, 1.0, 1.0]}, "run_times": ["search over shapes, conformers and spins, with the learned potential OrbMol-v2, 4 runs (5 to 6 atoms): 12 to 24 s each on 4 vCPUs (AMD EPYC, Intel Xeon).", "ωB97X-D3(BJ) relaxations and vibrations, and single points in four functionals, in PySCF, 3 runs (6 atoms): 85 to 318 s each on 8 vCPUs (AMD EPYC, Intel Xeon).", "search for forms with the ligands in other places, with the learned potential OrbMol-v2, 2 runs (6 atoms): 27 to 34 s each on 4 vCPUs (Intel Xeon).", "ωB97X-D3(BJ) relaxations and vibrations, and single points in four functionals, in PySCF, 3 runs (5 to 6 atoms): 24 to 121 s each on 4 vCPUs (AMD EPYC).", "search for a reaction's path, with the learned potential OrbMol-v2, 2 runs (11 atoms): 220 to 422 s each on 16 vCPUs (AMD EPYC).", "ωB97X-D3(BJ) saddle search and vibrations, and single points in four functionals, in PySCF (11 atoms): 1,781 s on 8 vCPUs (Intel Xeon).", "ωB97X-V saddle search and vibrations, and single points in four functionals, in PySCF (11 atoms): 1,728 s on 32 vCPUs (AMD EPYC).", "CCSD(T) in a triple-zeta basis, and MP2 in that and a quadruple-zeta one, in PySCF (11 atoms): 1,457 s on 16 vCPUs (AMD EPYC).", "CCSD(T) in a triple-zeta basis, and MP2 in that and a quadruple-zeta one, in PySCF, 2 runs (6 atoms): 113 to 121 s each on 8 vCPUs (AMD EPYC).", "CCSD(T) in a triple-zeta basis, and MP2 in that and a quadruple-zeta one, in PySCF, 2 runs (5 atoms): 24 to 38 s each on 4 vCPUs (AMD EPYC)."]}